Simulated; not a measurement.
{"series": "Thermal ALD on NiSi(111) with SiH3Cl", "what_changes": "the metal's precursor", "about": "These values are gathered from the members' own records, and the series may have further members that aren't given here. A pair of members is compared in the methods that have both. The methods disagree on it if two put it in opposite orders, each by more than any stated margin, and it's otherwise too close to tell if one is within that margin. Signs are counted likewise. A percentage is null where the mean size is within the margin. Agreement between methods doesn't show that they're right.", "quantities": [{"quantity": "the lowest temperature at which the film grows, limited or not, in K", "methods_and_checks": ["Our own mean-field simulations of thermal ALD on one face of the film, every 25 °C from 50 to 650 °C, with rate constants from plane-wave DFT: rev-vdW-DF2's structures and vibrations, and each functional's single points. Doses are 10 Pa of the precursor for 2 s and 100 Pa of each co-reactant for 10 s. optB88-vdW is close kin to rev-vdW-DF2, and RPBE has no dispersion, which can give a molecule a false barrier to landing. The model has only the film's own surface and buries free carbon only where a quantity says so, so it can miss the decomposition that ends a real window. It assumes that by-products never return, so that an uphill cycle can run, that a dose of Si or B limits itself, and that just one layer of a compound film can react in a cycle, and mixes freely. It also assumes that H and a co-reactant's own species don't crowd the precursor's, though in DFT's layers they do. Many windows rest on that, so a note gives rev-vdW-DF2's value with shared crowding where it differs. Each cycle has its own list of steps, whose choice can change a carbon-bearing precursor's growth hundreds of times, and decide whether there is any. A full layer can jam, since a step's products need their whole size in it, which can give a false lack of growth. Growth can be very sensitive to those sizes: making one residue 7% smaller cut one cycle's a hundredfold, and giving fragments that differ only in H their own sizes, in place of one, moved some onsets by over 200 K, in several functionals alike. Growth counts as the film's where it's near its composition, the precursor doesn't go on depositing with its residues, and no one foreign solid stays favoured, with over one atom a nm² of its foreign elements on the face, through all the doses (in unlimited growth, the precursor's) of the last cycle, or of most of the last ones where they swing. One usually is after some dose, so a real film may be impure. Growth doesn't count as self-limited where a longer dose of the precursor, or of a co-reactant with Al or Zn, was found to raise the deposit steeply, to several layers. All four functionals put every checked deposition from a halide, a carbonyl or RuO4 too far uphill, by about half of its enthalpy's mean size, so a lack of growth, or etching, may be false even where they agree. This model missed our pass mark against published processes (70% of each outcome right, and temperatures within 50 K, better than guessing their median and 75% in order). So did an earlier version, whose cases guided its changes. It ran at its own doses, on flat faces, and is fitted to no case, but wasn't built blind to any. Growth counted, self-limited or not, at any temperature that the paper tried, unless one foreign solid stayed favoured. The figures are rev-vdW-DF2's. Its new cases are too few for a pass. Of 6 processes that grew the metal, it grew it in 3, but all of those are just old cases with one more dose. In 6 that grew an oxide or a nitride, it grew no metal, but nothing else either. For 7 precursors, its temperatures of decomposition were a mean 219 K from the published ones (42% of the absolute temperature; +162 K with its sign), or 120 K (23%; +40 K) if their carbon can become graphite, against 85 K for guessing their median. Many of the published ones are only upper bounds, and one is disputed. On the old cases, which are no test of the changes, it grew the metal in 19 of the 24 that did (RPBE in 4, and rev-vdW-DF2 in 2 if every adsorbate crowds every other), and wrongly in 3 of the 11 that didn't. It was off by 78 K (16%; +58 K) in 18 lowest reported temperatures of growth, against 47 K for guessing, and by 267 K (50%; +255 K) in 8 of decomposition, or 126 K (24%; +37 K) with graphite, against 86 K. Temperatures outside 50 to 650 °C count as those ends, and without graphite 9 of the 15 precursors didn't decompose below 650 °C. Most of the processes that grew the metal burn the ligands of Ru, Rh or Ir, and none confirms the model's growth from a chloride, or of a silicide or an aluminide. The model also missed our pass mark on published processes for Co, Cu, Ni, Pt, W and four nitrides, with no silicide or aluminide among them. They were listed beforehand, but the model was then changed after runs on closely related cycles, and a few weren't calculated. In rev-vdW-DF2 it grew the metal in 13 of 15 that did (7 if every adsorbate crowds every other, and 4 in RPBE), though two of those were only a Cu precursor's own decomposition. The count stayed at 13 until more of nitrogen's steps were added, which made it 14, but that came after these results had been seen, so the gain is no test. It grew the metal in just 2 of 12 more that had been set aside as poorer tests. It grew a conducting nitride in 2 of 10 that did, and only from 450 °C. Of 28 that gave an oxide, another nitride or nothing, it wrongly grew the conductor in 11 (4 with that crowding), and nothing in 14. With O₂ or O₃ as the only co-reactant, all 12 processes of Co, Cu, Ni and W really gave oxides, but it gave the metal in 7. It was off by a mean 122 K (23% of the absolute temperature; +89 K with its sign) in 11 lowest reported temperatures of growth, most of all on the nitrides, against 79 K for guessing their median. In 11 temperatures of decomposition, many only bounds and none on Cu or Ni, it was off by 264 K (51%; +264 K), or 135 K (26%; +84 K) with graphite, against 66 K. Those figures count as 650 °C the 2 that didn't grow below that, and the 7 that didn't decompose (1 with graphite)."], "members": [{"member": "Ni(CH2CHCH2)2", "note": "None up to 923 K in rev-vdW-DF2, r²SCAN+rVV10, optB88-vdW and RPBE. Any metal from the precursor by itself grows at this compound face's rates, though it would soon cover the face, so such growth may be false. The precursor's carbon has no sink in the model's main runs, so any that stays shuts the face, and limits the growth by assumption. A lack of deposition by the precursor alone, or a window's upper end, is therefore no sign that it's stable. In the other limit, if its carbon can also become graphite with no barrier, which may be too easy, the precursor alone first goes on depositing at 325 °C in rev-vdW-DF2. Only bare C atoms and chains become graphite, so any other fragments can jam the face, and delay that by over 100 K."}, {"member": "Ni(CH2CHCH2)Cp", "note": "None up to 923 K in rev-vdW-DF2, r²SCAN+rVV10, optB88-vdW and RPBE. The precursor's carbon has no sink in the model's main runs, so any that stays shuts the face, and limits the growth by assumption. A lack of deposition by the precursor alone, or a window's upper end, is therefore no sign that it's stable. In the other limit, if its carbon can also become graphite with no barrier, which may be too easy, the precursor alone still stops up to 650 °C in rev-vdW-DF2. Other residues, or fragments that don't reach bare C, can still shut the face, so that is no sign of stability either."}, {"member": "Ni(CO)4", "note": "None up to 923 K in rev-vdW-DF2, r²SCAN+rVV10, optB88-vdW and RPBE. With shared crowding, 923 K. Any metal from the precursor by itself grows at this compound face's rates, though it would soon cover the face, so such growth may be false. The precursor's carbon has no sink in the model's main runs, so any that stays shuts the face, and limits the growth by assumption. A lack of deposition by the precursor alone, or a window's upper end, is therefore no sign that it's stable. In the other limit, if its carbon can also become graphite with no barrier, which may be too easy, the precursor alone first goes on depositing at 250 °C in rev-vdW-DF2. Only bare C atoms and chains become graphite, so any other fragments can jam the face, and delay that by over 100 K."}, {"member": "Ni(EtCp)2", "note": "None up to 923 K in rev-vdW-DF2, r²SCAN+rVV10, optB88-vdW and RPBE. With shared crowding, 848 K. Any metal from the precursor by itself grows at this compound face's rates, though it would soon cover the face, so such growth may be false. The precursor's carbon has no sink in the model's main runs, so any that stays shuts the face, and limits the growth by assumption. A lack of deposition by the precursor alone, or a window's upper end, is therefore no sign that it's stable. In the other limit, if its carbon can also become graphite with no barrier, which may be too easy, the precursor alone first goes on depositing at 325 °C in rev-vdW-DF2. Only bare C atoms and chains become graphite, so any other fragments can jam the face, and delay that by over 100 K."}, {"member": "Ni(Me-amd)2", "note": "None up to 923 K in rev-vdW-DF2, r²SCAN+rVV10, optB88-vdW and RPBE. Any metal from the precursor by itself grows at this compound face's rates, though it would soon cover the face, so such growth may be false. As the precursor lands, a ligand already lets go of much of its hold on the metal, so its binding includes that, and its first barriers aren't those of the whole molecule. Whether a search finds such a form is partly chance, and can make similar precursors' binding differ by over 2 eV. The precursor's carbon has no sink in the model's main runs, so any that stays shuts the face, and limits the growth by assumption. A lack of deposition by the precursor alone, or a window's upper end, is therefore no sign that it's stable. Only bare C atoms and chains become graphite, so any other fragments can jam the face, and delay that by over 100 K. Growth counts as self-limited at 425 °C in r²SCAN+rVV10, though it's unlimited at a lower temperature. Only thresholds tell the two apart, so it may still rise in step with the dose. "}, {"member": "Ni(PF3)4", "note": "None up to 923 K in rev-vdW-DF2, r²SCAN+rVV10, optB88-vdW and RPBE."}, {"member": "Ni(acac)2", "note": "None up to 923 K in rev-vdW-DF2, r²SCAN+rVV10, optB88-vdW and RPBE. Any metal from the precursor by itself grows at this compound face's rates, though it would soon cover the face, so such growth may be false. The precursor's carbon has no sink in the model's main runs, so any that stays shuts the face, and limits the growth by assumption. A lack of deposition by the precursor alone, or a window's upper end, is therefore no sign that it's stable. In the other limit, if its carbon can also become graphite with no barrier, which may be too easy, the precursor alone still stops up to 650 °C in rev-vdW-DF2. Other residues, or fragments that don't reach bare C, can still shut the face, so that is no sign of stability either. Near or below the simulated amounts of O*, DFT's layers rebuild the face or react, so their saturation is unsure, and a real face may go on reacting."}, {"member": "Ni(dmap)2", "note": "None up to 923 K in rev-vdW-DF2, r²SCAN+rVV10, optB88-vdW and RPBE. As the precursor lands, a ligand already lets go of much of its hold on the metal, so its binding includes that, and its first barriers aren't those of the whole molecule. Whether a search finds such a form is partly chance, and can make similar precursors' binding differ by over 2 eV. The precursor's carbon has no sink in the model's main runs, so any that stays shuts the face, and limits the growth by assumption. A lack of deposition by the precursor alone, or a window's upper end, is therefore no sign that it's stable. In the other limit, if its carbon can also become graphite with no barrier, which may be too easy, the precursor alone still stops up to 650 °C in rev-vdW-DF2. Other residues, or fragments that don't reach bare C, can still shut the face, so that is no sign of stability either. Near or below the simulated amounts of O*, DFT's layers rebuild the face or react, so their saturation is unsure, and a real face may go on reacting."}, {"member": "Ni(iPr-amd)2", "note": "None up to 923 K in rev-vdW-DF2, r²SCAN+rVV10, optB88-vdW and RPBE. Any metal from the precursor by itself grows at this compound face's rates, though it would soon cover the face, so such growth may be false. At 550 to 600 °C in optB88-vdW the deposit rises in step with the precursor's dose, though the precursor alone deposits almost nothing. That run has only the shared steps, and may crowd the precursor's own O, N or Si differently, so either result may be false. As the precursor lands, a ligand already lets go of much of its hold on the metal, so its binding includes that, and its first barriers aren't those of the whole molecule. Whether a search finds such a form is partly chance, and can make similar precursors' binding differ by over 2 eV. The precursor's carbon has no sink in the model's main runs, so any that stays shuts the face, and limits the growth by assumption. A lack of deposition by the precursor alone, or a window's upper end, is therefore no sign that it's stable. In the other limit, if its carbon can also become graphite with no barrier, which may be too easy, the precursor alone first goes on depositing at 375 °C in rev-vdW-DF2. Only bare C atoms and chains become graphite, so any other fragments can jam the face, and delay that by over 100 K. Growth counts as self-limited at 525 °C in optB88-vdW, though it's unlimited at a lower temperature. Only thresholds tell the two apart, so it may still rise in step with the dose."}, {"member": "Ni(iPr-dad)2", "note": "None up to 923 K in rev-vdW-DF2, r²SCAN+rVV10, optB88-vdW and RPBE. Any metal from the precursor by itself grows at this compound face's rates, though it would soon cover the face, so such growth may be false. The precursor's carbon has no sink in the model's main runs, so any that stays shuts the face, and limits the growth by assumption. A lack of deposition by the precursor alone, or a window's upper end, is therefore no sign that it's stable. In the other limit, if its carbon can also become graphite with no barrier, which may be too easy, the precursor alone first goes on depositing at 375 °C in rev-vdW-DF2. Only bare C atoms and chains become graphite, so any other fragments can jam the face, and delay that by over 100 K. "}, {"member": "Ni(tmeda)Cl2", "note": "None up to 923 K in RPBE. With shared crowding, 898 K. At 375 to 425 °C in rev-vdW-DF2; 375 and 425 to 450 °C in r²SCAN+rVV10; 350 to 425 °C in optB88-vdW the deposit's ratio of Si to Ni is over an eighth off 1, so some or all of it is another silicide or the metal, though it counts as NiSi. Any metal from the precursor by itself grows at this compound face's rates, though it would soon cover the face, so such growth may be false. The precursor's carbon has no sink in the model's main runs, so any that stays shuts the face, and limits the growth by assumption. A lack of deposition by the precursor alone, or a window's upper end, is therefore no sign that it's stable. In the other limit, if its carbon can also become graphite with no barrier, which may be too easy, the precursor alone first goes on depositing at 650 °C in rev-vdW-DF2. Only bare C atoms and chains become graphite, so any other fragments can jam the face, and delay that by over 100 K. Each functional takes free Ni(tmeda)Cl2 at its own lowest spin, with 0 unpaired electrons in rev-vdW-DF2, but 2 in r²SCAN+rVV10 and 2 in RPBE. On the face they all began from rev-vdW-DF2's spin, so one that favours another may bind it too weakly, by up to several tenths of an eV. At 200 °C in rev-vdW-DF2; 225 °C in optB88-vdW the cycles don't settle, but swing, and their mean is given. Such swings need the model's uniform layer, and may not be real. In rev-vdW-DF2 at 300 to 400 °C a dose converts or removes nearly all of the main solid in the one layer within reach, so with a deeper reach it might go on.", "rev-vdW-DF2": 573.0, "r²SCAN+rVV10": 648.0, "optB88-vdW": 573.0}, {"member": "NiCl2", "note": "None up to 923 K in RPBE. With shared crowding, none. At 275 °C rev-vdW-DF2 favours solid NiCl2 after NiCl2, by 0.15 eV an atom. The model keeps such atoms on top, for another dose to remove, so a real film may be less pure, or that solid. At 375 to 550 °C in rev-vdW-DF2; 325 and 400 °C in r²SCAN+rVV10; 275 and 375 to 475 °C in optB88-vdW the deposit's ratio of Si to Ni is over an eighth off 1, so some or all of it is another silicide or the metal, though it counts as NiSi. For this halide the functionals may err downhill. rev-vdW-DF2's enthalpy of NiCl2(g) → Ni(s) + Cl2(g) at 25 °C is 0.29 eV, 63% under CCSD(T)'s 0.78 (which uses the metal's measured sublimation), and optB88-vdW's is near it. So their growth, above all by the precursor alone, may be false or begin too cold. Any metal from the precursor by itself grows at this compound face's rates, though it would soon cover the face, so such growth may be false. In rev-vdW-DF2 NiCl2's dose is over 10,000 times its vapour pressure at 50 to 275 °C, so it would probably just condense there. The model doesn't let it, so any growth there may be false. Growth counts as self-limited at 250 to 275 °C in rev-vdW-DF2, though it's unlimited at a lower temperature. Only thresholds tell the two apart, so it may still rise in step with the dose. In rev-vdW-DF2 at 250 to 400 °C a dose converts or removes nearly all of the main solid in the one layer within reach, so with a deeper reach it might go on.", "rev-vdW-DF2": 548.0, "optB88-vdW": 548.0}, {"member": "NiCp(NO)", "note": "None up to 923 K in rev-vdW-DF2, r²SCAN+rVV10, optB88-vdW and RPBE. With shared crowding, 923 K. The precursor's carbon has no sink in the model's main runs, so any that stays shuts the face, and limits the growth by assumption. A lack of deposition by the precursor alone, or a window's upper end, is therefore no sign that it's stable. In the other limit, if its carbon can also become graphite with no barrier, which may be too easy, the precursor alone still stops up to 650 °C in rev-vdW-DF2. Other residues, or fragments that don't reach bare C, can still shut the face, so that is no sign of stability either. Near or below the simulated amounts of N* and O*, DFT's layers rebuild the face or react, so their saturation is unsure, and a real face may go on reacting."}, {"member": "NiCp2", "note": "None up to 923 K in rev-vdW-DF2, r²SCAN+rVV10, optB88-vdW and RPBE. With shared crowding, 873 K. The precursor's carbon has no sink in the model's main runs, so any that stays shuts the face, and limits the growth by assumption. A lack of deposition by the precursor alone, or a window's upper end, is therefore no sign that it's stable. In the other limit, if its carbon can also become graphite with no barrier, which may be too easy, the precursor alone first goes on depositing at 525 °C in rev-vdW-DF2. Only bare C atoms and chains become graphite, so any other fragments can jam the face, and delay that by over 100 K."}]}, {"quantity": "the lowest temperature at which the precursor by itself goes on depositing its metal, or a carbide, nitride, oxide or phosphide of it, in K", "methods_and_checks": ["Our own mean-field simulations of thermal ALD on one face of the film, every 25 °C from 50 to 650 °C, with rate constants from plane-wave DFT: rev-vdW-DF2's structures and vibrations, and each functional's single points. Doses are 10 Pa of the precursor for 2 s and 100 Pa of each co-reactant for 10 s. optB88-vdW is close kin to rev-vdW-DF2, and RPBE has no dispersion, which can give a molecule a false barrier to landing. The model has only the film's own surface and buries free carbon only where a quantity says so, so it can miss the decomposition that ends a real window. It assumes that by-products never return, so that an uphill cycle can run, that a dose of Si or B limits itself, and that just one layer of a compound film can react in a cycle, and mixes freely. It also assumes that H and a co-reactant's own species don't crowd the precursor's, though in DFT's layers they do. Many windows rest on that, so a note gives rev-vdW-DF2's value with shared crowding where it differs. Each cycle has its own list of steps, whose choice can change a carbon-bearing precursor's growth hundreds of times, and decide whether there is any. A full layer can jam, since a step's products need their whole size in it, which can give a false lack of growth. Growth can be very sensitive to those sizes: making one residue 7% smaller cut one cycle's a hundredfold, and giving fragments that differ only in H their own sizes, in place of one, moved some onsets by over 200 K, in several functionals alike. Growth counts as the film's where it's near its composition, the precursor doesn't go on depositing with its residues, and no one foreign solid stays favoured, with over one atom a nm² of its foreign elements on the face, through all the doses (in unlimited growth, the precursor's) of the last cycle, or of most of the last ones where they swing. One usually is after some dose, so a real film may be impure. Growth doesn't count as self-limited where a longer dose of the precursor, or of a co-reactant with Al or Zn, was found to raise the deposit steeply, to several layers. All four functionals put every checked deposition from a halide, a carbonyl or RuO4 too far uphill, by about half of its enthalpy's mean size, so a lack of growth, or etching, may be false even where they agree. This model missed our pass mark against published processes (70% of each outcome right, and temperatures within 50 K, better than guessing their median and 75% in order). So did an earlier version, whose cases guided its changes. It ran at its own doses, on flat faces, and is fitted to no case, but wasn't built blind to any. Growth counted, self-limited or not, at any temperature that the paper tried, unless one foreign solid stayed favoured. The figures are rev-vdW-DF2's. Its new cases are too few for a pass. Of 6 processes that grew the metal, it grew it in 3, but all of those are just old cases with one more dose. In 6 that grew an oxide or a nitride, it grew no metal, but nothing else either. For 7 precursors, its temperatures of decomposition were a mean 219 K from the published ones (42% of the absolute temperature; +162 K with its sign), or 120 K (23%; +40 K) if their carbon can become graphite, against 85 K for guessing their median. Many of the published ones are only upper bounds, and one is disputed. On the old cases, which are no test of the changes, it grew the metal in 19 of the 24 that did (RPBE in 4, and rev-vdW-DF2 in 2 if every adsorbate crowds every other), and wrongly in 3 of the 11 that didn't. It was off by 78 K (16%; +58 K) in 18 lowest reported temperatures of growth, against 47 K for guessing, and by 267 K (50%; +255 K) in 8 of decomposition, or 126 K (24%; +37 K) with graphite, against 86 K. Temperatures outside 50 to 650 °C count as those ends, and without graphite 9 of the 15 precursors didn't decompose below 650 °C. Most of the processes that grew the metal burn the ligands of Ru, Rh or Ir, and none confirms the model's growth from a chloride, or of a silicide or an aluminide. The model also missed our pass mark on published processes for Co, Cu, Ni, Pt, W and four nitrides, with no silicide or aluminide among them. They were listed beforehand, but the model was then changed after runs on closely related cycles, and a few weren't calculated. In rev-vdW-DF2 it grew the metal in 13 of 15 that did (7 if every adsorbate crowds every other, and 4 in RPBE), though two of those were only a Cu precursor's own decomposition. The count stayed at 13 until more of nitrogen's steps were added, which made it 14, but that came after these results had been seen, so the gain is no test. It grew the metal in just 2 of 12 more that had been set aside as poorer tests. It grew a conducting nitride in 2 of 10 that did, and only from 450 °C. Of 28 that gave an oxide, another nitride or nothing, it wrongly grew the conductor in 11 (4 with that crowding), and nothing in 14. With O₂ or O₃ as the only co-reactant, all 12 processes of Co, Cu, Ni and W really gave oxides, but it gave the metal in 7. It was off by a mean 122 K (23% of the absolute temperature; +89 K with its sign) in 11 lowest reported temperatures of growth, most of all on the nitrides, against 79 K for guessing their median. In 11 temperatures of decomposition, many only bounds and none on Cu or Ni, it was off by 264 K (51%; +264 K), or 135 K (26%; +84 K) with graphite, against 66 K. Those figures count as 650 °C the 2 that didn't grow below that, and the 7 that didn't decompose (1 with graphite)."], "members": [{"member": "Ni(CH2CHCH2)2", "note": "With shared crowding, 673 K. Any metal from the precursor by itself grows at this compound face's rates, though it would soon cover the face, so such growth may be false. The precursor's carbon has no sink in the model's main runs, so any that stays shuts the face, and limits the growth by assumption. A lack of deposition by the precursor alone, or a window's upper end, is therefore no sign that it's stable. In the other limit, if its carbon can also become graphite with no barrier, which may be too easy, the precursor alone first goes on depositing at 325 °C in rev-vdW-DF2. Only bare C atoms and chains become graphite, so any other fragments can jam the face, and delay that by over 100 K.", "rev-vdW-DF2": 573.0, "RPBE": 648.0}, {"member": "Ni(CH2CHCH2)Cp", "note": "No temperature can be given in rev-vdW-DF2, r²SCAN+rVV10, optB88-vdW and RPBE. The precursor's carbon has no sink in the model's main runs, so any that stays shuts the face, and limits the growth by assumption. A lack of deposition by the precursor alone, or a window's upper end, is therefore no sign that it's stable. In the other limit, if its carbon can also become graphite with no barrier, which may be too easy, the precursor alone still stops up to 650 °C in rev-vdW-DF2. Other residues, or fragments that don't reach bare C, can still shut the face, so that is no sign of stability either."}, {"member": "Ni(CO)4", "note": "No temperature can be given in RPBE. Any metal from the precursor by itself grows at this compound face's rates, though it would soon cover the face, so such growth may be false. The precursor's carbon has no sink in the model's main runs, so any that stays shuts the face, and limits the growth by assumption. A lack of deposition by the precursor alone, or a window's upper end, is therefore no sign that it's stable. In the other limit, if its carbon can also become graphite with no barrier, which may be too easy, the precursor alone first goes on depositing at 250 °C in rev-vdW-DF2. Only bare C atoms and chains become graphite, so any other fragments can jam the face, and delay that by over 100 K.", "rev-vdW-DF2": 523.0, "r²SCAN+rVV10": 548.0, "optB88-vdW": 548.0}, {"member": "Ni(EtCp)2", "note": "No temperature can be given in RPBE. With shared crowding, none. Any metal from the precursor by itself grows at this compound face's rates, though it would soon cover the face, so such growth may be false. The precursor's carbon has no sink in the model's main runs, so any that stays shuts the face, and limits the growth by assumption. A lack of deposition by the precursor alone, or a window's upper end, is therefore no sign that it's stable. In the other limit, if its carbon can also become graphite with no barrier, which may be too easy, the precursor alone first goes on depositing at 325 °C in rev-vdW-DF2. Only bare C atoms and chains become graphite, so any other fragments can jam the face, and delay that by over 100 K.", "r²SCAN+rVV10": 698.0, "optB88-vdW": 573.0}, {"member": "Ni(Me-amd)2", "note": "With shared crowding, 448 K. Any metal from the precursor by itself grows at this compound face's rates, though it would soon cover the face, so such growth may be false. As the precursor lands, a ligand already lets go of much of its hold on the metal, so its binding includes that, and its first barriers aren't those of the whole molecule. Whether a search finds such a form is partly chance, and can make similar precursors' binding differ by over 2 eV. The precursor's carbon has no sink in the model's main runs, so any that stays shuts the face, and limits the growth by assumption. A lack of deposition by the precursor alone, or a window's upper end, is therefore no sign that it's stable. Only bare C atoms and chains become graphite, so any other fragments can jam the face, and delay that by over 100 K.", "rev-vdW-DF2": 423.0, "r²SCAN+rVV10": 423.0, "optB88-vdW": 448.0, "RPBE": 523.0}, {"member": "Ni(PF3)4", "note": "None up to 923 K in rev-vdW-DF2, r²SCAN+rVV10, optB88-vdW and RPBE."}, {"member": "Ni(acac)2", "note": "No temperature can be given in rev-vdW-DF2, r²SCAN+rVV10 and RPBE. With shared crowding, 823 K. Any metal from the precursor by itself grows at this compound face's rates, though it would soon cover the face, so such growth may be false. The precursor's carbon has no sink in the model's main runs, so any that stays shuts the face, and limits the growth by assumption. A lack of deposition by the precursor alone, or a window's upper end, is therefore no sign that it's stable. In the other limit, if its carbon can also become graphite with no barrier, which may be too easy, the precursor alone still stops up to 650 °C in rev-vdW-DF2. Other residues, or fragments that don't reach bare C, can still shut the face, so that is no sign of stability either. Near or below the simulated amounts of O*, DFT's layers rebuild the face or react, so their saturation is unsure, and a real face may go on reacting.", "optB88-vdW": 923.0}, {"member": "Ni(dmap)2", "note": "No temperature can be given in rev-vdW-DF2, r²SCAN+rVV10, optB88-vdW and RPBE. As the precursor lands, a ligand already lets go of much of its hold on the metal, so its binding includes that, and its first barriers aren't those of the whole molecule. Whether a search finds such a form is partly chance, and can make similar precursors' binding differ by over 2 eV. The precursor's carbon has no sink in the model's main runs, so any that stays shuts the face, and limits the growth by assumption. A lack of deposition by the precursor alone, or a window's upper end, is therefore no sign that it's stable. In the other limit, if its carbon can also become graphite with no barrier, which may be too easy, the precursor alone still stops up to 650 °C in rev-vdW-DF2. Other residues, or fragments that don't reach bare C, can still shut the face, so that is no sign of stability either. Near or below the simulated amounts of O*, DFT's layers rebuild the face or react, so their saturation is unsure, and a real face may go on reacting."}, {"member": "Ni(iPr-amd)2", "note": "No temperature can be given in rev-vdW-DF2, r²SCAN+rVV10 and RPBE. With shared crowding, 648 K. Any metal from the precursor by itself grows at this compound face's rates, though it would soon cover the face, so such growth may be false. At 550 to 600 °C in optB88-vdW the deposit rises in step with the precursor's dose, though the precursor alone deposits almost nothing. That run has only the shared steps, and may crowd the precursor's own O, N or Si differently, so either result may be false. As the precursor lands, a ligand already lets go of much of its hold on the metal, so its binding includes that, and its first barriers aren't those of the whole molecule. Whether a search finds such a form is partly chance, and can make similar precursors' binding differ by over 2 eV. The precursor's carbon has no sink in the model's main runs, so any that stays shuts the face, and limits the growth by assumption. A lack of deposition by the precursor alone, or a window's upper end, is therefore no sign that it's stable. In the other limit, if its carbon can also become graphite with no barrier, which may be too easy, the precursor alone first goes on depositing at 375 °C in rev-vdW-DF2. Only bare C atoms and chains become graphite, so any other fragments can jam the face, and delay that by over 100 K.", "optB88-vdW": 748.0}, {"member": "Ni(iPr-dad)2", "note": "No temperature can be given in r²SCAN+rVV10 and RPBE. With shared crowding, 673 K. Any metal from the precursor by itself grows at this compound face's rates, though it would soon cover the face, so such growth may be false. The precursor's carbon has no sink in the model's main runs, so any that stays shuts the face, and limits the growth by assumption. A lack of deposition by the precursor alone, or a window's upper end, is therefore no sign that it's stable. In the other limit, if its carbon can also become graphite with no barrier, which may be too easy, the precursor alone first goes on depositing at 375 °C in rev-vdW-DF2. Only bare C atoms and chains become graphite, so any other fragments can jam the face, and delay that by over 100 K.", "rev-vdW-DF2": 873.0, "optB88-vdW": 873.0}, {"member": "Ni(tmeda)Cl2", "note": "No temperature can be given in r²SCAN+rVV10 and RPBE. With shared crowding, 898 K. Any metal from the precursor by itself grows at this compound face's rates, though it would soon cover the face, so such growth may be false. The precursor's carbon has no sink in the model's main runs, so any that stays shuts the face, and limits the growth by assumption. A lack of deposition by the precursor alone, or a window's upper end, is therefore no sign that it's stable. In the other limit, if its carbon can also become graphite with no barrier, which may be too easy, the precursor alone first goes on depositing at 650 °C in rev-vdW-DF2. Only bare C atoms and chains become graphite, so any other fragments can jam the face, and delay that by over 100 K. Each functional takes free Ni(tmeda)Cl2 at its own lowest spin, with 0 unpaired electrons in rev-vdW-DF2, but 2 in r²SCAN+rVV10 and 2 in RPBE. On the face they all began from rev-vdW-DF2's spin, so one that favours another may bind it too weakly, by up to several tenths of an eV.", "rev-vdW-DF2": 923.0, "optB88-vdW": 873.0}, {"member": "NiCl2", "note": "For this halide the functionals may err downhill. rev-vdW-DF2's enthalpy of NiCl2(g) → Ni(s) + Cl2(g) at 25 °C is 0.29 eV, 63% under CCSD(T)'s 0.78 (which uses the metal's measured sublimation), and optB88-vdW's is near it. So their growth, above all by the precursor alone, may be false or begin too cold. Any metal from the precursor by itself grows at this compound face's rates, though it would soon cover the face, so such growth may be false. In rev-vdW-DF2 NiCl2's dose is over 10,000 times its vapour pressure at 50 to 275 °C, so it would probably just condense there. The model doesn't let it, so any growth there may be false.", "rev-vdW-DF2": 473.0, "r²SCAN+rVV10": 923.0, "optB88-vdW": 498.0, "RPBE": 923.0}, {"member": "NiCp(NO)", "note": "No temperature can be given in rev-vdW-DF2, r²SCAN+rVV10, optB88-vdW and RPBE. With shared crowding, 823 K. The precursor's carbon has no sink in the model's main runs, so any that stays shuts the face, and limits the growth by assumption. A lack of deposition by the precursor alone, or a window's upper end, is therefore no sign that it's stable. In the other limit, if its carbon can also become graphite with no barrier, which may be too easy, the precursor alone still stops up to 650 °C in rev-vdW-DF2. Other residues, or fragments that don't reach bare C, can still shut the face, so that is no sign of stability either. Near or below the simulated amounts of N* and O*, DFT's layers rebuild the face or react, so their saturation is unsure, and a real face may go on reacting."}, {"member": "NiCp2", "note": "No temperature can be given in rev-vdW-DF2, r²SCAN+rVV10, optB88-vdW and RPBE. With shared crowding, 898 K. The precursor's carbon has no sink in the model's main runs, so any that stays shuts the face, and limits the growth by assumption. A lack of deposition by the precursor alone, or a window's upper end, is therefore no sign that it's stable. In the other limit, if its carbon can also become graphite with no barrier, which may be too easy, the precursor alone first goes on depositing at 525 °C in rev-vdW-DF2. Only bare C atoms and chains become graphite, so any other fragments can jam the face, and delay that by over 100 K."}]}, {"quantity": "the lowest temperature at which one dose of the precursor by itself leaves a C atom a nm² in broken ligands, in K", "methods_and_checks": ["Our own mean-field simulations of thermal ALD on one face of the film, every 25 °C from 50 to 650 °C, with rate constants from plane-wave DFT: rev-vdW-DF2's structures and vibrations, and each functional's single points. Doses are 10 Pa of the precursor for 2 s and 100 Pa of each co-reactant for 10 s. optB88-vdW is close kin to rev-vdW-DF2, and RPBE has no dispersion, which can give a molecule a false barrier to landing. The model has only the film's own surface and buries free carbon only where a quantity says so, so it can miss the decomposition that ends a real window. It assumes that by-products never return, so that an uphill cycle can run, that a dose of Si or B limits itself, and that just one layer of a compound film can react in a cycle, and mixes freely. It also assumes that H and a co-reactant's own species don't crowd the precursor's, though in DFT's layers they do. Many windows rest on that, so a note gives rev-vdW-DF2's value with shared crowding where it differs. Each cycle has its own list of steps, whose choice can change a carbon-bearing precursor's growth hundreds of times, and decide whether there is any. A full layer can jam, since a step's products need their whole size in it, which can give a false lack of growth. Growth can be very sensitive to those sizes: making one residue 7% smaller cut one cycle's a hundredfold, and giving fragments that differ only in H their own sizes, in place of one, moved some onsets by over 200 K, in several functionals alike. Growth counts as the film's where it's near its composition, the precursor doesn't go on depositing with its residues, and no one foreign solid stays favoured, with over one atom a nm² of its foreign elements on the face, through all the doses (in unlimited growth, the precursor's) of the last cycle, or of most of the last ones where they swing. One usually is after some dose, so a real film may be impure. Growth doesn't count as self-limited where a longer dose of the precursor, or of a co-reactant with Al or Zn, was found to raise the deposit steeply, to several layers. All four functionals put every checked deposition from a halide, a carbonyl or RuO4 too far uphill, by about half of its enthalpy's mean size, so a lack of growth, or etching, may be false even where they agree. This model missed our pass mark against published processes (70% of each outcome right, and temperatures within 50 K, better than guessing their median and 75% in order). So did an earlier version, whose cases guided its changes. It ran at its own doses, on flat faces, and is fitted to no case, but wasn't built blind to any. Growth counted, self-limited or not, at any temperature that the paper tried, unless one foreign solid stayed favoured. The figures are rev-vdW-DF2's. Its new cases are too few for a pass. Of 6 processes that grew the metal, it grew it in 3, but all of those are just old cases with one more dose. In 6 that grew an oxide or a nitride, it grew no metal, but nothing else either. For 7 precursors, its temperatures of decomposition were a mean 219 K from the published ones (42% of the absolute temperature; +162 K with its sign), or 120 K (23%; +40 K) if their carbon can become graphite, against 85 K for guessing their median. Many of the published ones are only upper bounds, and one is disputed. On the old cases, which are no test of the changes, it grew the metal in 19 of the 24 that did (RPBE in 4, and rev-vdW-DF2 in 2 if every adsorbate crowds every other), and wrongly in 3 of the 11 that didn't. It was off by 78 K (16%; +58 K) in 18 lowest reported temperatures of growth, against 47 K for guessing, and by 267 K (50%; +255 K) in 8 of decomposition, or 126 K (24%; +37 K) with graphite, against 86 K. Temperatures outside 50 to 650 °C count as those ends, and without graphite 9 of the 15 precursors didn't decompose below 650 °C. Most of the processes that grew the metal burn the ligands of Ru, Rh or Ir, and none confirms the model's growth from a chloride, or of a silicide or an aluminide. The model also missed our pass mark on published processes for Co, Cu, Ni, Pt, W and four nitrides, with no silicide or aluminide among them. They were listed beforehand, but the model was then changed after runs on closely related cycles, and a few weren't calculated. In rev-vdW-DF2 it grew the metal in 13 of 15 that did (7 if every adsorbate crowds every other, and 4 in RPBE), though two of those were only a Cu precursor's own decomposition. The count stayed at 13 until more of nitrogen's steps were added, which made it 14, but that came after these results had been seen, so the gain is no test. It grew the metal in just 2 of 12 more that had been set aside as poorer tests. It grew a conducting nitride in 2 of 10 that did, and only from 450 °C. Of 28 that gave an oxide, another nitride or nothing, it wrongly grew the conductor in 11 (4 with that crowding), and nothing in 14. With O₂ or O₃ as the only co-reactant, all 12 processes of Co, Cu, Ni and W really gave oxides, but it gave the metal in 7. It was off by a mean 122 K (23% of the absolute temperature; +89 K with its sign) in 11 lowest reported temperatures of growth, most of all on the nitrides, against 79 K for guessing their median. In 11 temperatures of decomposition, many only bounds and none on Cu or Ni, it was off by 264 K (51%; +264 K), or 135 K (26%; +84 K) with graphite, against 66 K. Those figures count as 650 °C the 2 that didn't grow below that, and the 7 that didn't decompose (1 with graphite)."], "members": [{"member": "Ni(CH2CHCH2)2", "note": "Perhaps lower in rev-vdW-DF2, r²SCAN+rVV10, optB88-vdW and RPBE. With shared crowding, 548 K. Any metal from the precursor by itself grows at this compound face's rates, though it would soon cover the face, so such growth may be false. The precursor's carbon has no sink in the model's main runs, so any that stays shuts the face, and limits the growth by assumption. A lack of deposition by the precursor alone, or a window's upper end, is therefore no sign that it's stable. In the other limit, if its carbon can also become graphite with no barrier, which may be too easy, the precursor alone first goes on depositing at 325 °C in rev-vdW-DF2. Only bare C atoms and chains become graphite, so any other fragments can jam the face, and delay that by over 100 K.", "rev-vdW-DF2": 323.0, "r²SCAN+rVV10": 323.0, "optB88-vdW": 323.0, "RPBE": 323.0}, {"member": "Ni(CH2CHCH2)Cp", "note": "Perhaps lower in rev-vdW-DF2, r²SCAN+rVV10 and optB88-vdW. With shared crowding, 473 K. The precursor's carbon has no sink in the model's main runs, so any that stays shuts the face, and limits the growth by assumption. A lack of deposition by the precursor alone, or a window's upper end, is therefore no sign that it's stable. In the other limit, if its carbon can also become graphite with no barrier, which may be too easy, the precursor alone still stops up to 650 °C in rev-vdW-DF2. Other residues, or fragments that don't reach bare C, can still shut the face, so that is no sign of stability either.", "rev-vdW-DF2": 323.0, "r²SCAN+rVV10": 323.0, "optB88-vdW": 323.0, "RPBE": 448.0}, {"member": "Ni(CO)4", "note": "None up to 923 K in rev-vdW-DF2, r²SCAN+rVV10, optB88-vdW and RPBE. Any metal from the precursor by itself grows at this compound face's rates, though it would soon cover the face, so such growth may be false. The precursor's carbon has no sink in the model's main runs, so any that stays shuts the face, and limits the growth by assumption. A lack of deposition by the precursor alone, or a window's upper end, is therefore no sign that it's stable. In the other limit, if its carbon can also become graphite with no barrier, which may be too easy, the precursor alone first goes on depositing at 250 °C in rev-vdW-DF2. Only bare C atoms and chains become graphite, so any other fragments can jam the face, and delay that by over 100 K."}, {"member": "Ni(EtCp)2", "note": "None up to 923 K in RPBE. Perhaps lower in rev-vdW-DF2, r²SCAN+rVV10 and optB88-vdW. Any metal from the precursor by itself grows at this compound face's rates, though it would soon cover the face, so such growth may be false. The precursor's carbon has no sink in the model's main runs, so any that stays shuts the face, and limits the growth by assumption. A lack of deposition by the precursor alone, or a window's upper end, is therefore no sign that it's stable. In the other limit, if its carbon can also become graphite with no barrier, which may be too easy, the precursor alone first goes on depositing at 325 °C in rev-vdW-DF2. Only bare C atoms and chains become graphite, so any other fragments can jam the face, and delay that by over 100 K.", "rev-vdW-DF2": 323.0, "r²SCAN+rVV10": 323.0, "optB88-vdW": 323.0}, {"member": "Ni(Me-amd)2", "note": "Perhaps lower in rev-vdW-DF2, r²SCAN+rVV10, optB88-vdW and RPBE. Any metal from the precursor by itself grows at this compound face's rates, though it would soon cover the face, so such growth may be false. As the precursor lands, a ligand already lets go of much of its hold on the metal, so its binding includes that, and its first barriers aren't those of the whole molecule. Whether a search finds such a form is partly chance, and can make similar precursors' binding differ by over 2 eV. The precursor's carbon has no sink in the model's main runs, so any that stays shuts the face, and limits the growth by assumption. A lack of deposition by the precursor alone, or a window's upper end, is therefore no sign that it's stable. Only bare C atoms and chains become graphite, so any other fragments can jam the face, and delay that by over 100 K.", "rev-vdW-DF2": 323.0, "r²SCAN+rVV10": 323.0, "optB88-vdW": 323.0, "RPBE": 323.0}, {"member": "Ni(acac)2", "note": "None up to 923 K in RPBE. Perhaps lower in rev-vdW-DF2, r²SCAN+rVV10 and optB88-vdW. Any metal from the precursor by itself grows at this compound face's rates, though it would soon cover the face, so such growth may be false. The precursor's carbon has no sink in the model's main runs, so any that stays shuts the face, and limits the growth by assumption. A lack of deposition by the precursor alone, or a window's upper end, is therefore no sign that it's stable. In the other limit, if its carbon can also become graphite with no barrier, which may be too easy, the precursor alone still stops up to 650 °C in rev-vdW-DF2. Other residues, or fragments that don't reach bare C, can still shut the face, so that is no sign of stability either. Near or below the simulated amounts of O*, DFT's layers rebuild the face or react, so their saturation is unsure, and a real face may go on reacting.", "rev-vdW-DF2": 323.0, "r²SCAN+rVV10": 323.0, "optB88-vdW": 323.0}, {"member": "Ni(dmap)2", "note": "Perhaps lower in rev-vdW-DF2, r²SCAN+rVV10 and optB88-vdW. With shared crowding, 448 K. As the precursor lands, a ligand already lets go of much of its hold on the metal, so its binding includes that, and its first barriers aren't those of the whole molecule. Whether a search finds such a form is partly chance, and can make similar precursors' binding differ by over 2 eV. The precursor's carbon has no sink in the model's main runs, so any that stays shuts the face, and limits the growth by assumption. A lack of deposition by the precursor alone, or a window's upper end, is therefore no sign that it's stable. In the other limit, if its carbon can also become graphite with no barrier, which may be too easy, the precursor alone still stops up to 650 °C in rev-vdW-DF2. Other residues, or fragments that don't reach bare C, can still shut the face, so that is no sign of stability either. Near or below the simulated amounts of O*, DFT's layers rebuild the face or react, so their saturation is unsure, and a real face may go on reacting.", "rev-vdW-DF2": 323.0, "r²SCAN+rVV10": 323.0, "optB88-vdW": 323.0}, {"member": "Ni(iPr-amd)2", "note": "None up to 923 K in RPBE. Perhaps lower in rev-vdW-DF2, r²SCAN+rVV10 and optB88-vdW. Any metal from the precursor by itself grows at this compound face's rates, though it would soon cover the face, so such growth may be false. At 550 to 600 °C in optB88-vdW the deposit rises in step with the precursor's dose, though the precursor alone deposits almost nothing. That run has only the shared steps, and may crowd the precursor's own O, N or Si differently, so either result may be false. As the precursor lands, a ligand already lets go of much of its hold on the metal, so its binding includes that, and its first barriers aren't those of the whole molecule. Whether a search finds such a form is partly chance, and can make similar precursors' binding differ by over 2 eV. The precursor's carbon has no sink in the model's main runs, so any that stays shuts the face, and limits the growth by assumption. A lack of deposition by the precursor alone, or a window's upper end, is therefore no sign that it's stable. In the other limit, if its carbon can also become graphite with no barrier, which may be too easy, the precursor alone first goes on depositing at 375 °C in rev-vdW-DF2. Only bare C atoms and chains become graphite, so any other fragments can jam the face, and delay that by over 100 K.", "rev-vdW-DF2": 323.0, "r²SCAN+rVV10": 323.0, "optB88-vdW": 323.0}, {"member": "Ni(iPr-dad)2", "note": "None up to 923 K in RPBE. Perhaps lower in rev-vdW-DF2, r²SCAN+rVV10 and optB88-vdW. Any metal from the precursor by itself grows at this compound face's rates, though it would soon cover the face, so such growth may be false. The precursor's carbon has no sink in the model's main runs, so any that stays shuts the face, and limits the growth by assumption. A lack of deposition by the precursor alone, or a window's upper end, is therefore no sign that it's stable. In the other limit, if its carbon can also become graphite with no barrier, which may be too easy, the precursor alone first goes on depositing at 375 °C in rev-vdW-DF2. Only bare C atoms and chains become graphite, so any other fragments can jam the face, and delay that by over 100 K.", "rev-vdW-DF2": 323.0, "r²SCAN+rVV10": 323.0, "optB88-vdW": 323.0}, {"member": "Ni(tmeda)Cl2", "note": "None up to 923 K in rev-vdW-DF2, r²SCAN+rVV10, optB88-vdW and RPBE. Any metal from the precursor by itself grows at this compound face's rates, though it would soon cover the face, so such growth may be false. The precursor's carbon has no sink in the model's main runs, so any that stays shuts the face, and limits the growth by assumption. A lack of deposition by the precursor alone, or a window's upper end, is therefore no sign that it's stable. In the other limit, if its carbon can also become graphite with no barrier, which may be too easy, the precursor alone first goes on depositing at 650 °C in rev-vdW-DF2. Only bare C atoms and chains become graphite, so any other fragments can jam the face, and delay that by over 100 K. Each functional takes free Ni(tmeda)Cl2 at its own lowest spin, with 0 unpaired electrons in rev-vdW-DF2, but 2 in r²SCAN+rVV10 and 2 in RPBE. On the face they all began from rev-vdW-DF2's spin, so one that favours another may bind it too weakly, by up to several tenths of an eV."}, {"member": "NiCp(NO)", "note": "With shared crowding, 548 K. The precursor's carbon has no sink in the model's main runs, so any that stays shuts the face, and limits the growth by assumption. A lack of deposition by the precursor alone, or a window's upper end, is therefore no sign that it's stable. In the other limit, if its carbon can also become graphite with no barrier, which may be too easy, the precursor alone still stops up to 650 °C in rev-vdW-DF2. Other residues, or fragments that don't reach bare C, can still shut the face, so that is no sign of stability either. Near or below the simulated amounts of N* and O*, DFT's layers rebuild the face or react, so their saturation is unsure, and a real face may go on reacting.", "rev-vdW-DF2": 373.0, "r²SCAN+rVV10": 373.0, "optB88-vdW": 373.0, "RPBE": 448.0}, {"member": "NiCp2", "note": "None up to 923 K in RPBE. Perhaps lower in rev-vdW-DF2, r²SCAN+rVV10 and optB88-vdW. The precursor's carbon has no sink in the model's main runs, so any that stays shuts the face, and limits the growth by assumption. A lack of deposition by the precursor alone, or a window's upper end, is therefore no sign that it's stable. In the other limit, if its carbon can also become graphite with no barrier, which may be too easy, the precursor alone first goes on depositing at 525 °C in rev-vdW-DF2. Only bare C atoms and chains become graphite, so any other fragments can jam the face, and delay that by over 100 K.", "rev-vdW-DF2": 323.0, "r²SCAN+rVV10": 323.0, "optB88-vdW": 323.0}]}, {"quantity": "the lowest temperature at which the precursor by itself goes on depositing if its carbon can also become graphite with no barrier, in K", "methods_and_checks": ["Our own mean-field simulations of thermal ALD on one face of the film, every 25 °C from 50 to 650 °C, with rate constants from plane-wave DFT: rev-vdW-DF2's structures and vibrations, and each functional's single points. Doses are 10 Pa of the precursor for 2 s and 100 Pa of each co-reactant for 10 s. optB88-vdW is close kin to rev-vdW-DF2, and RPBE has no dispersion, which can give a molecule a false barrier to landing. The model has only the film's own surface and buries free carbon only where a quantity says so, so it can miss the decomposition that ends a real window. It assumes that by-products never return, so that an uphill cycle can run, that a dose of Si or B limits itself, and that just one layer of a compound film can react in a cycle, and mixes freely. It also assumes that H and a co-reactant's own species don't crowd the precursor's, though in DFT's layers they do. Many windows rest on that, so a note gives rev-vdW-DF2's value with shared crowding where it differs. Each cycle has its own list of steps, whose choice can change a carbon-bearing precursor's growth hundreds of times, and decide whether there is any. A full layer can jam, since a step's products need their whole size in it, which can give a false lack of growth. Growth can be very sensitive to those sizes: making one residue 7% smaller cut one cycle's a hundredfold, and giving fragments that differ only in H their own sizes, in place of one, moved some onsets by over 200 K, in several functionals alike. Growth counts as the film's where it's near its composition, the precursor doesn't go on depositing with its residues, and no one foreign solid stays favoured, with over one atom a nm² of its foreign elements on the face, through all the doses (in unlimited growth, the precursor's) of the last cycle, or of most of the last ones where they swing. One usually is after some dose, so a real film may be impure. Growth doesn't count as self-limited where a longer dose of the precursor, or of a co-reactant with Al or Zn, was found to raise the deposit steeply, to several layers. All four functionals put every checked deposition from a halide, a carbonyl or RuO4 too far uphill, by about half of its enthalpy's mean size, so a lack of growth, or etching, may be false even where they agree. This model missed our pass mark against published processes (70% of each outcome right, and temperatures within 50 K, better than guessing their median and 75% in order). So did an earlier version, whose cases guided its changes. It ran at its own doses, on flat faces, and is fitted to no case, but wasn't built blind to any. Growth counted, self-limited or not, at any temperature that the paper tried, unless one foreign solid stayed favoured. The figures are rev-vdW-DF2's. Its new cases are too few for a pass. Of 6 processes that grew the metal, it grew it in 3, but all of those are just old cases with one more dose. In 6 that grew an oxide or a nitride, it grew no metal, but nothing else either. For 7 precursors, its temperatures of decomposition were a mean 219 K from the published ones (42% of the absolute temperature; +162 K with its sign), or 120 K (23%; +40 K) if their carbon can become graphite, against 85 K for guessing their median. Many of the published ones are only upper bounds, and one is disputed. On the old cases, which are no test of the changes, it grew the metal in 19 of the 24 that did (RPBE in 4, and rev-vdW-DF2 in 2 if every adsorbate crowds every other), and wrongly in 3 of the 11 that didn't. It was off by 78 K (16%; +58 K) in 18 lowest reported temperatures of growth, against 47 K for guessing, and by 267 K (50%; +255 K) in 8 of decomposition, or 126 K (24%; +37 K) with graphite, against 86 K. Temperatures outside 50 to 650 °C count as those ends, and without graphite 9 of the 15 precursors didn't decompose below 650 °C. Most of the processes that grew the metal burn the ligands of Ru, Rh or Ir, and none confirms the model's growth from a chloride, or of a silicide or an aluminide. The model also missed our pass mark on published processes for Co, Cu, Ni, Pt, W and four nitrides, with no silicide or aluminide among them. They were listed beforehand, but the model was then changed after runs on closely related cycles, and a few weren't calculated. In rev-vdW-DF2 it grew the metal in 13 of 15 that did (7 if every adsorbate crowds every other, and 4 in RPBE), though two of those were only a Cu precursor's own decomposition. The count stayed at 13 until more of nitrogen's steps were added, which made it 14, but that came after these results had been seen, so the gain is no test. It grew the metal in just 2 of 12 more that had been set aside as poorer tests. It grew a conducting nitride in 2 of 10 that did, and only from 450 °C. Of 28 that gave an oxide, another nitride or nothing, it wrongly grew the conductor in 11 (4 with that crowding), and nothing in 14. With O₂ or O₃ as the only co-reactant, all 12 processes of Co, Cu, Ni and W really gave oxides, but it gave the metal in 7. It was off by a mean 122 K (23% of the absolute temperature; +89 K with its sign) in 11 lowest reported temperatures of growth, most of all on the nitrides, against 79 K for guessing their median. In 11 temperatures of decomposition, many only bounds and none on Cu or Ni, it was off by 264 K (51%; +264 K), or 135 K (26%; +84 K) with graphite, against 66 K. Those figures count as 650 °C the 2 that didn't grow below that, and the 7 that didn't decompose (1 with graphite)."], "members": [{"member": "Ni(CH2CHCH2)2", "note": "With shared crowding, 673 K. Any metal from the precursor by itself grows at this compound face's rates, though it would soon cover the face, so such growth may be false. The precursor's carbon has no sink in the model's main runs, so any that stays shuts the face, and limits the growth by assumption. A lack of deposition by the precursor alone, or a window's upper end, is therefore no sign that it's stable. In the other limit, if its carbon can also become graphite with no barrier, which may be too easy, the precursor alone first goes on depositing at 325 °C in rev-vdW-DF2. Only bare C atoms and chains become graphite, so any other fragments can jam the face, and delay that by over 100 K.", "RPBE": 623.0}, {"member": "Ni(CH2CHCH2)Cp", "note": "No temperature can be given in rev-vdW-DF2, r²SCAN+rVV10 and optB88-vdW. With shared crowding, 923 K. The precursor's carbon has no sink in the model's main runs, so any that stays shuts the face, and limits the growth by assumption. A lack of deposition by the precursor alone, or a window's upper end, is therefore no sign that it's stable. In the other limit, if its carbon can also become graphite with no barrier, which may be too easy, the precursor alone still stops up to 650 °C in rev-vdW-DF2. Other residues, or fragments that don't reach bare C, can still shut the face, so that is no sign of stability either.", "RPBE": 923.0}, {"member": "Ni(CO)4", "note": "No temperature can be given in RPBE. Any metal from the precursor by itself grows at this compound face's rates, though it would soon cover the face, so such growth may be false. The precursor's carbon has no sink in the model's main runs, so any that stays shuts the face, and limits the growth by assumption. A lack of deposition by the precursor alone, or a window's upper end, is therefore no sign that it's stable. In the other limit, if its carbon can also become graphite with no barrier, which may be too easy, the precursor alone first goes on depositing at 250 °C in rev-vdW-DF2. Only bare C atoms and chains become graphite, so any other fragments can jam the face, and delay that by over 100 K.", "rev-vdW-DF2": 523.0, "r²SCAN+rVV10": 548.0, "optB88-vdW": 548.0}, {"member": "Ni(EtCp)2", "note": "No temperature can be given in RPBE. With shared crowding, none. Any metal from the precursor by itself grows at this compound face's rates, though it would soon cover the face, so such growth may be false. The precursor's carbon has no sink in the model's main runs, so any that stays shuts the face, and limits the growth by assumption. A lack of deposition by the precursor alone, or a window's upper end, is therefore no sign that it's stable. In the other limit, if its carbon can also become graphite with no barrier, which may be too easy, the precursor alone first goes on depositing at 325 °C in rev-vdW-DF2. Only bare C atoms and chains become graphite, so any other fragments can jam the face, and delay that by over 100 K.", "r²SCAN+rVV10": 698.0, "optB88-vdW": 573.0}, {"member": "Ni(Me-amd)2", "note": "With shared crowding, 448 K. Any metal from the precursor by itself grows at this compound face's rates, though it would soon cover the face, so such growth may be false. As the precursor lands, a ligand already lets go of much of its hold on the metal, so its binding includes that, and its first barriers aren't those of the whole molecule. Whether a search finds such a form is partly chance, and can make similar precursors' binding differ by over 2 eV. The precursor's carbon has no sink in the model's main runs, so any that stays shuts the face, and limits the growth by assumption. A lack of deposition by the precursor alone, or a window's upper end, is therefore no sign that it's stable. Only bare C atoms and chains become graphite, so any other fragments can jam the face, and delay that by over 100 K.", "rev-vdW-DF2": 423.0, "r²SCAN+rVV10": 423.0, "optB88-vdW": 448.0, "RPBE": 523.0}, {"member": "Ni(acac)2", "note": "No temperature can be given in rev-vdW-DF2, r²SCAN+rVV10, optB88-vdW and RPBE. Any metal from the precursor by itself grows at this compound face's rates, though it would soon cover the face, so such growth may be false. The precursor's carbon has no sink in the model's main runs, so any that stays shuts the face, and limits the growth by assumption. A lack of deposition by the precursor alone, or a window's upper end, is therefore no sign that it's stable. In the other limit, if its carbon can also become graphite with no barrier, which may be too easy, the precursor alone still stops up to 650 °C in rev-vdW-DF2. Other residues, or fragments that don't reach bare C, can still shut the face, so that is no sign of stability either. Near or below the simulated amounts of O*, DFT's layers rebuild the face or react, so their saturation is unsure, and a real face may go on reacting."}, {"member": "Ni(dmap)2", "note": "No temperature can be given in rev-vdW-DF2, r²SCAN+rVV10, optB88-vdW and RPBE. As the precursor lands, a ligand already lets go of much of its hold on the metal, so its binding includes that, and its first barriers aren't those of the whole molecule. Whether a search finds such a form is partly chance, and can make similar precursors' binding differ by over 2 eV. The precursor's carbon has no sink in the model's main runs, so any that stays shuts the face, and limits the growth by assumption. A lack of deposition by the precursor alone, or a window's upper end, is therefore no sign that it's stable. In the other limit, if its carbon can also become graphite with no barrier, which may be too easy, the precursor alone still stops up to 650 °C in rev-vdW-DF2. Other residues, or fragments that don't reach bare C, can still shut the face, so that is no sign of stability either. Near or below the simulated amounts of O*, DFT's layers rebuild the face or react, so their saturation is unsure, and a real face may go on reacting."}, {"member": "Ni(iPr-amd)2", "note": "No temperature can be given in RPBE. Any metal from the precursor by itself grows at this compound face's rates, though it would soon cover the face, so such growth may be false. At 550 to 600 °C in optB88-vdW the deposit rises in step with the precursor's dose, though the precursor alone deposits almost nothing. That run has only the shared steps, and may crowd the precursor's own O, N or Si differently, so either result may be false. As the precursor lands, a ligand already lets go of much of its hold on the metal, so its binding includes that, and its first barriers aren't those of the whole molecule. Whether a search finds such a form is partly chance, and can make similar precursors' binding differ by over 2 eV. The precursor's carbon has no sink in the model's main runs, so any that stays shuts the face, and limits the growth by assumption. A lack of deposition by the precursor alone, or a window's upper end, is therefore no sign that it's stable. In the other limit, if its carbon can also become graphite with no barrier, which may be too easy, the precursor alone first goes on depositing at 375 °C in rev-vdW-DF2. Only bare C atoms and chains become graphite, so any other fragments can jam the face, and delay that by over 100 K.", "rev-vdW-DF2": 648.0, "r²SCAN+rVV10": 698.0, "optB88-vdW": 673.0}, {"member": "Ni(iPr-dad)2", "note": "No temperature can be given in RPBE. With shared crowding, none. Any metal from the precursor by itself grows at this compound face's rates, though it would soon cover the face, so such growth may be false. The precursor's carbon has no sink in the model's main runs, so any that stays shuts the face, and limits the growth by assumption. A lack of deposition by the precursor alone, or a window's upper end, is therefore no sign that it's stable. In the other limit, if its carbon can also become graphite with no barrier, which may be too easy, the precursor alone first goes on depositing at 375 °C in rev-vdW-DF2. Only bare C atoms and chains become graphite, so any other fragments can jam the face, and delay that by over 100 K.", "rev-vdW-DF2": 648.0, "r²SCAN+rVV10": 698.0, "optB88-vdW": 673.0}, {"member": "Ni(tmeda)Cl2", "note": "No temperature can be given in r²SCAN+rVV10. With shared crowding, 898 K. Any metal from the precursor by itself grows at this compound face's rates, though it would soon cover the face, so such growth may be false. The precursor's carbon has no sink in the model's main runs, so any that stays shuts the face, and limits the growth by assumption. A lack of deposition by the precursor alone, or a window's upper end, is therefore no sign that it's stable. In the other limit, if its carbon can also become graphite with no barrier, which may be too easy, the precursor alone first goes on depositing at 650 °C in rev-vdW-DF2. Only bare C atoms and chains become graphite, so any other fragments can jam the face, and delay that by over 100 K. Each functional takes free Ni(tmeda)Cl2 at its own lowest spin, with 0 unpaired electrons in rev-vdW-DF2, but 2 in r²SCAN+rVV10 and 2 in RPBE. On the face they all began from rev-vdW-DF2's spin, so one that favours another may bind it too weakly, by up to several tenths of an eV.", "rev-vdW-DF2": 923.0, "optB88-vdW": 898.0, "RPBE": 848.0}, {"member": "NiCp(NO)", "note": "No temperature can be given in rev-vdW-DF2, r²SCAN+rVV10, optB88-vdW and RPBE. With shared crowding, 798 K. The precursor's carbon has no sink in the model's main runs, so any that stays shuts the face, and limits the growth by assumption. A lack of deposition by the precursor alone, or a window's upper end, is therefore no sign that it's stable. In the other limit, if its carbon can also become graphite with no barrier, which may be too easy, the precursor alone still stops up to 650 °C in rev-vdW-DF2. Other residues, or fragments that don't reach bare C, can still shut the face, so that is no sign of stability either. Near or below the simulated amounts of N* and O*, DFT's layers rebuild the face or react, so their saturation is unsure, and a real face may go on reacting."}, {"member": "NiCp2", "note": "No temperature can be given in RPBE. With shared crowding, 823 K. The precursor's carbon has no sink in the model's main runs, so any that stays shuts the face, and limits the growth by assumption. A lack of deposition by the precursor alone, or a window's upper end, is therefore no sign that it's stable. In the other limit, if its carbon can also become graphite with no barrier, which may be too easy, the precursor alone first goes on depositing at 525 °C in rev-vdW-DF2. Only bare C atoms and chains become graphite, so any other fragments can jam the face, and delay that by over 100 K.", "rev-vdW-DF2": 798.0, "r²SCAN+rVV10": 773.0, "optB88-vdW": 773.0}]}, {"quantity": "the width of the film's window of self-limited growth up to 400 °C, in K (25 for each temperature in it)", "methods_and_checks": ["Our own mean-field simulations of thermal ALD on one face of the film, every 25 °C from 50 to 650 °C, with rate constants from plane-wave DFT: rev-vdW-DF2's structures and vibrations, and each functional's single points. Doses are 10 Pa of the precursor for 2 s and 100 Pa of each co-reactant for 10 s. optB88-vdW is close kin to rev-vdW-DF2, and RPBE has no dispersion, which can give a molecule a false barrier to landing. The model has only the film's own surface and buries free carbon only where a quantity says so, so it can miss the decomposition that ends a real window. It assumes that by-products never return, so that an uphill cycle can run, that a dose of Si or B limits itself, and that just one layer of a compound film can react in a cycle, and mixes freely. It also assumes that H and a co-reactant's own species don't crowd the precursor's, though in DFT's layers they do. Many windows rest on that, so a note gives rev-vdW-DF2's value with shared crowding where it differs. Each cycle has its own list of steps, whose choice can change a carbon-bearing precursor's growth hundreds of times, and decide whether there is any. A full layer can jam, since a step's products need their whole size in it, which can give a false lack of growth. Growth can be very sensitive to those sizes: making one residue 7% smaller cut one cycle's a hundredfold, and giving fragments that differ only in H their own sizes, in place of one, moved some onsets by over 200 K, in several functionals alike. Growth counts as the film's where it's near its composition, the precursor doesn't go on depositing with its residues, and no one foreign solid stays favoured, with over one atom a nm² of its foreign elements on the face, through all the doses (in unlimited growth, the precursor's) of the last cycle, or of most of the last ones where they swing. One usually is after some dose, so a real film may be impure. Growth doesn't count as self-limited where a longer dose of the precursor, or of a co-reactant with Al or Zn, was found to raise the deposit steeply, to several layers. All four functionals put every checked deposition from a halide, a carbonyl or RuO4 too far uphill, by about half of its enthalpy's mean size, so a lack of growth, or etching, may be false even where they agree. This model missed our pass mark against published processes (70% of each outcome right, and temperatures within 50 K, better than guessing their median and 75% in order). So did an earlier version, whose cases guided its changes. It ran at its own doses, on flat faces, and is fitted to no case, but wasn't built blind to any. Growth counted, self-limited or not, at any temperature that the paper tried, unless one foreign solid stayed favoured. The figures are rev-vdW-DF2's. Its new cases are too few for a pass. Of 6 processes that grew the metal, it grew it in 3, but all of those are just old cases with one more dose. In 6 that grew an oxide or a nitride, it grew no metal, but nothing else either. For 7 precursors, its temperatures of decomposition were a mean 219 K from the published ones (42% of the absolute temperature; +162 K with its sign), or 120 K (23%; +40 K) if their carbon can become graphite, against 85 K for guessing their median. Many of the published ones are only upper bounds, and one is disputed. On the old cases, which are no test of the changes, it grew the metal in 19 of the 24 that did (RPBE in 4, and rev-vdW-DF2 in 2 if every adsorbate crowds every other), and wrongly in 3 of the 11 that didn't. It was off by 78 K (16%; +58 K) in 18 lowest reported temperatures of growth, against 47 K for guessing, and by 267 K (50%; +255 K) in 8 of decomposition, or 126 K (24%; +37 K) with graphite, against 86 K. Temperatures outside 50 to 650 °C count as those ends, and without graphite 9 of the 15 precursors didn't decompose below 650 °C. Most of the processes that grew the metal burn the ligands of Ru, Rh or Ir, and none confirms the model's growth from a chloride, or of a silicide or an aluminide. The model also missed our pass mark on published processes for Co, Cu, Ni, Pt, W and four nitrides, with no silicide or aluminide among them. They were listed beforehand, but the model was then changed after runs on closely related cycles, and a few weren't calculated. In rev-vdW-DF2 it grew the metal in 13 of 15 that did (7 if every adsorbate crowds every other, and 4 in RPBE), though two of those were only a Cu precursor's own decomposition. The count stayed at 13 until more of nitrogen's steps were added, which made it 14, but that came after these results had been seen, so the gain is no test. It grew the metal in just 2 of 12 more that had been set aside as poorer tests. It grew a conducting nitride in 2 of 10 that did, and only from 450 °C. Of 28 that gave an oxide, another nitride or nothing, it wrongly grew the conductor in 11 (4 with that crowding), and nothing in 14. With O₂ or O₃ as the only co-reactant, all 12 processes of Co, Cu, Ni and W really gave oxides, but it gave the metal in 7. It was off by a mean 122 K (23% of the absolute temperature; +89 K with its sign) in 11 lowest reported temperatures of growth, most of all on the nitrides, against 79 K for guessing their median. In 11 temperatures of decomposition, many only bounds and none on Cu or Ni, it was off by 264 K (51%; +264 K), or 135 K (26%; +84 K) with graphite, against 66 K. Those figures count as 650 °C the 2 that didn't grow below that, and the 7 that didn't decompose (1 with graphite)."], "members": [{"member": "Ni(CH2CHCH2)2", "note": "Any metal from the precursor by itself grows at this compound face's rates, though it would soon cover the face, so such growth may be false. The precursor's carbon has no sink in the model's main runs, so any that stays shuts the face, and limits the growth by assumption. A lack of deposition by the precursor alone, or a window's upper end, is therefore no sign that it's stable. In the other limit, if its carbon can also become graphite with no barrier, which may be too easy, the precursor alone first goes on depositing at 325 °C in rev-vdW-DF2. Only bare C atoms and chains become graphite, so any other fragments can jam the face, and delay that by over 100 K.", "rev-vdW-DF2": 0.0, "r²SCAN+rVV10": 0.0, "optB88-vdW": 0.0, "RPBE": 0.0}, {"member": "Ni(CH2CHCH2)Cp", "note": "The precursor's carbon has no sink in the model's main runs, so any that stays shuts the face, and limits the growth by assumption. A lack of deposition by the precursor alone, or a window's upper end, is therefore no sign that it's stable. In the other limit, if its carbon can also become graphite with no barrier, which may be too easy, the precursor alone still stops up to 650 °C in rev-vdW-DF2. Other residues, or fragments that don't reach bare C, can still shut the face, so that is no sign of stability either.", "rev-vdW-DF2": 0.0, "r²SCAN+rVV10": 0.0, "optB88-vdW": 0.0, "RPBE": 0.0}, {"member": "Ni(CO)4", "note": "Any metal from the precursor by itself grows at this compound face's rates, though it would soon cover the face, so such growth may be false. The precursor's carbon has no sink in the model's main runs, so any that stays shuts the face, and limits the growth by assumption. A lack of deposition by the precursor alone, or a window's upper end, is therefore no sign that it's stable. In the other limit, if its carbon can also become graphite with no barrier, which may be too easy, the precursor alone first goes on depositing at 250 °C in rev-vdW-DF2. Only bare C atoms and chains become graphite, so any other fragments can jam the face, and delay that by over 100 K.", "rev-vdW-DF2": 0.0, "r²SCAN+rVV10": 0.0, "optB88-vdW": 0.0, "RPBE": 0.0}, {"member": "Ni(EtCp)2", "note": "Any metal from the precursor by itself grows at this compound face's rates, though it would soon cover the face, so such growth may be false. The precursor's carbon has no sink in the model's main runs, so any that stays shuts the face, and limits the growth by assumption. A lack of deposition by the precursor alone, or a window's upper end, is therefore no sign that it's stable. In the other limit, if its carbon can also become graphite with no barrier, which may be too easy, the precursor alone first goes on depositing at 325 °C in rev-vdW-DF2. Only bare C atoms and chains become graphite, so any other fragments can jam the face, and delay that by over 100 K.", "rev-vdW-DF2": 0.0, "r²SCAN+rVV10": 0.0, "optB88-vdW": 0.0, "RPBE": 0.0}, {"member": "Ni(Me-amd)2", "note": "Any metal from the precursor by itself grows at this compound face's rates, though it would soon cover the face, so such growth may be false. As the precursor lands, a ligand already lets go of much of its hold on the metal, so its binding includes that, and its first barriers aren't those of the whole molecule. Whether a search finds such a form is partly chance, and can make similar precursors' binding differ by over 2 eV. The precursor's carbon has no sink in the model's main runs, so any that stays shuts the face, and limits the growth by assumption. A lack of deposition by the precursor alone, or a window's upper end, is therefore no sign that it's stable. Only bare C atoms and chains become graphite, so any other fragments can jam the face, and delay that by over 100 K. Growth counts as self-limited at 425 °C in r²SCAN+rVV10, though it's unlimited at a lower temperature. Only thresholds tell the two apart, so it may still rise in step with the dose. ", "rev-vdW-DF2": 0.0, "r²SCAN+rVV10": 0.0, "optB88-vdW": 0.0, "RPBE": 0.0}, {"member": "Ni(PF3)4", "rev-vdW-DF2": 0.0, "r²SCAN+rVV10": 0.0, "optB88-vdW": 0.0, "RPBE": 0.0}, {"member": "Ni(acac)2", "note": "Any metal from the precursor by itself grows at this compound face's rates, though it would soon cover the face, so such growth may be false. The precursor's carbon has no sink in the model's main runs, so any that stays shuts the face, and limits the growth by assumption. A lack of deposition by the precursor alone, or a window's upper end, is therefore no sign that it's stable. In the other limit, if its carbon can also become graphite with no barrier, which may be too easy, the precursor alone still stops up to 650 °C in rev-vdW-DF2. Other residues, or fragments that don't reach bare C, can still shut the face, so that is no sign of stability either. Near or below the simulated amounts of O*, DFT's layers rebuild the face or react, so their saturation is unsure, and a real face may go on reacting.", "rev-vdW-DF2": 0.0, "r²SCAN+rVV10": 0.0, "optB88-vdW": 0.0, "RPBE": 0.0}, {"member": "Ni(dmap)2", "note": "As the precursor lands, a ligand already lets go of much of its hold on the metal, so its binding includes that, and its first barriers aren't those of the whole molecule. Whether a search finds such a form is partly chance, and can make similar precursors' binding differ by over 2 eV. The precursor's carbon has no sink in the model's main runs, so any that stays shuts the face, and limits the growth by assumption. A lack of deposition by the precursor alone, or a window's upper end, is therefore no sign that it's stable. In the other limit, if its carbon can also become graphite with no barrier, which may be too easy, the precursor alone still stops up to 650 °C in rev-vdW-DF2. Other residues, or fragments that don't reach bare C, can still shut the face, so that is no sign of stability either. Near or below the simulated amounts of O*, DFT's layers rebuild the face or react, so their saturation is unsure, and a real face may go on reacting.", "rev-vdW-DF2": 0.0, "r²SCAN+rVV10": 0.0, "optB88-vdW": 0.0, "RPBE": 0.0}, {"member": "Ni(iPr-amd)2", "note": "Any metal from the precursor by itself grows at this compound face's rates, though it would soon cover the face, so such growth may be false. At 550 to 600 °C in optB88-vdW the deposit rises in step with the precursor's dose, though the precursor alone deposits almost nothing. That run has only the shared steps, and may crowd the precursor's own O, N or Si differently, so either result may be false. As the precursor lands, a ligand already lets go of much of its hold on the metal, so its binding includes that, and its first barriers aren't those of the whole molecule. Whether a search finds such a form is partly chance, and can make similar precursors' binding differ by over 2 eV. The precursor's carbon has no sink in the model's main runs, so any that stays shuts the face, and limits the growth by assumption. A lack of deposition by the precursor alone, or a window's upper end, is therefore no sign that it's stable. In the other limit, if its carbon can also become graphite with no barrier, which may be too easy, the precursor alone first goes on depositing at 375 °C in rev-vdW-DF2. Only bare C atoms and chains become graphite, so any other fragments can jam the face, and delay that by over 100 K. Growth counts as self-limited at 525 °C in optB88-vdW, though it's unlimited at a lower temperature. Only thresholds tell the two apart, so it may still rise in step with the dose.", "rev-vdW-DF2": 0.0, "r²SCAN+rVV10": 0.0, "optB88-vdW": 0.0, "RPBE": 0.0}, {"member": "Ni(iPr-dad)2", "note": "Any metal from the precursor by itself grows at this compound face's rates, though it would soon cover the face, so such growth may be false. The precursor's carbon has no sink in the model's main runs, so any that stays shuts the face, and limits the growth by assumption. A lack of deposition by the precursor alone, or a window's upper end, is therefore no sign that it's stable. In the other limit, if its carbon can also become graphite with no barrier, which may be too easy, the precursor alone first goes on depositing at 375 °C in rev-vdW-DF2. Only bare C atoms and chains become graphite, so any other fragments can jam the face, and delay that by over 100 K. ", "rev-vdW-DF2": 0.0, "r²SCAN+rVV10": 0.0, "optB88-vdW": 0.0, "RPBE": 0.0}, {"member": "Ni(tmeda)Cl2", "note": "With shared crowding, 0 K. At 375 to 425 °C in rev-vdW-DF2; 375 and 425 to 450 °C in r²SCAN+rVV10; 350 to 425 °C in optB88-vdW the deposit's ratio of Si to Ni is over an eighth off 1, so some or all of it is another silicide or the metal, though it counts as NiSi. Any metal from the precursor by itself grows at this compound face's rates, though it would soon cover the face, so such growth may be false. The precursor's carbon has no sink in the model's main runs, so any that stays shuts the face, and limits the growth by assumption. A lack of deposition by the precursor alone, or a window's upper end, is therefore no sign that it's stable. In the other limit, if its carbon can also become graphite with no barrier, which may be too easy, the precursor alone first goes on depositing at 650 °C in rev-vdW-DF2. Only bare C atoms and chains become graphite, so any other fragments can jam the face, and delay that by over 100 K. Each functional takes free Ni(tmeda)Cl2 at its own lowest spin, with 0 unpaired electrons in rev-vdW-DF2, but 2 in r²SCAN+rVV10 and 2 in RPBE. On the face they all began from rev-vdW-DF2's spin, so one that favours another may bind it too weakly, by up to several tenths of an eV. At 200 °C in rev-vdW-DF2; 225 °C in optB88-vdW the cycles don't settle, but swing, and their mean is given. Such swings need the model's uniform layer, and may not be real. In rev-vdW-DF2 at 300 to 400 °C a dose converts or removes nearly all of the main solid in the one layer within reach, so with a deeper reach it might go on.", "rev-vdW-DF2": 125.0, "r²SCAN+rVV10": 50.0, "optB88-vdW": 125.0, "RPBE": 0.0}, {"member": "NiCl2", "note": "With shared crowding, 0 K. At 275 °C rev-vdW-DF2 favours solid NiCl2 after NiCl2, by 0.15 eV an atom. The model keeps such atoms on top, for another dose to remove, so a real film may be less pure, or that solid. At 375 to 550 °C in rev-vdW-DF2; 325 and 400 °C in r²SCAN+rVV10; 275 and 375 to 475 °C in optB88-vdW the deposit's ratio of Si to Ni is over an eighth off 1, so some or all of it is another silicide or the metal, though it counts as NiSi. For this halide the functionals may err downhill. rev-vdW-DF2's enthalpy of NiCl2(g) → Ni(s) + Cl2(g) at 25 °C is 0.29 eV, 63% under CCSD(T)'s 0.78 (which uses the metal's measured sublimation), and optB88-vdW's is near it. So their growth, above all by the precursor alone, may be false or begin too cold. Any metal from the precursor by itself grows at this compound face's rates, though it would soon cover the face, so such growth may be false. In rev-vdW-DF2 NiCl2's dose is over 10,000 times its vapour pressure at 50 to 275 °C, so it would probably just condense there. The model doesn't let it, so any growth there may be false. Growth counts as self-limited at 250 to 275 °C in rev-vdW-DF2, though it's unlimited at a lower temperature. Only thresholds tell the two apart, so it may still rise in step with the dose. In rev-vdW-DF2 at 250 to 400 °C a dose converts or removes nearly all of the main solid in the one layer within reach, so with a deeper reach it might go on.", "r²SCAN+rVV10": 100.0, "RPBE": 0.0}, {"member": "NiCp(NO)", "note": "The precursor's carbon has no sink in the model's main runs, so any that stays shuts the face, and limits the growth by assumption. A lack of deposition by the precursor alone, or a window's upper end, is therefore no sign that it's stable. In the other limit, if its carbon can also become graphite with no barrier, which may be too easy, the precursor alone still stops up to 650 °C in rev-vdW-DF2. Other residues, or fragments that don't reach bare C, can still shut the face, so that is no sign of stability either. Near or below the simulated amounts of N* and O*, DFT's layers rebuild the face or react, so their saturation is unsure, and a real face may go on reacting.", "rev-vdW-DF2": 0.0, "r²SCAN+rVV10": 0.0, "optB88-vdW": 0.0, "RPBE": 0.0}, {"member": "NiCp2", "note": "The precursor's carbon has no sink in the model's main runs, so any that stays shuts the face, and limits the growth by assumption. A lack of deposition by the precursor alone, or a window's upper end, is therefore no sign that it's stable. In the other limit, if its carbon can also become graphite with no barrier, which may be too easy, the precursor alone first goes on depositing at 525 °C in rev-vdW-DF2. Only bare C atoms and chains become graphite, so any other fragments can jam the face, and delay that by over 100 K.", "rev-vdW-DF2": 0.0, "r²SCAN+rVV10": 0.0, "optB88-vdW": 0.0, "RPBE": 0.0}]}]}